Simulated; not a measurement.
{"title": "C dissolved in Ni, between its sites and at its vacancies", "series": ["C in elemental metals, at vacancies", "C in elemental metals, between the sites", "Light impurities in Ni, at vacancies", "Light impurities in Ni, between the sites"], "method": "Plane-wave PAW DFT in VASP 6.6.1, in a neutral periodic cell of the ideal crystal, of fixed size, with no spin–orbit coupling. The crystal is treated as wholly ferromagnetic, even above its Curie point, and RPBE leads since r²SCAN overstates such metals' magnetism. No other magnetic order was tried. The learned potentials PET-OMat-S 1.0 and PET-MAD-S 1.6 proposed structures and shaped the optimiser's steps, and give none of the values. RPBE relaxed them with quicker settings: a coarse 2×2×2 k-mesh, a smearing of 0.2 eV, a cutoff of 400 eV, and softer PAW datasets, some with fewer semicore shells. Those also gave the guest's force constants, by central differences with the host held still. Its final energies are single points at 500 eV, with the recommended or harder datasets, on a 6×6×6 mesh in the coarse mesh's density (Harris's energy), extrapolated from a smearing of 0.1 eV to none. For those each structure was given any symmetry that it had within 0.1 Å, and stretched to those datasets' lattice, which was relaxed at 800 eV. r²SCAN and PBEsol gave single points at those structures on the coarse mesh, stretched to each one's own lattice, and take RPBE's correction for the mesh and its force constants. Each relaxed its own gases and elements.", "search": "Each potential relaxed the guest from starts all over the crystal and within 2.8 Å of each vacancy, and shook the lowest forms. RPBE screened the unlike low ones by single points, and relaxed the likeliest. A lower form can be missed, and the guest meets no other defect or guest. Twenty random cases were searched again, harder and from another seed but with the same potentials. They gave no lower interstitial, and one trap that was 0.04 eV lower. ", "definitions": "A solution energy is that of putting one guest atom in the crystal, in the lowest form found, and is positive where that costs energy. It's static unless it has the zero-point energies, of the guest and the gas alone. At a vacancy the guest may take the empty site or lie beside it, and the removed atom joins the host. A binding energy is that gained when an interstitial guest meets a vacancy that is already there. A solubility is the guests per host atom in equilibrium with 1 bar of each named gas, for an ideal gas and guests that don't meet. Above about −2 it only says how far the guest's activity must fall for the solution to be dilute, and any compound that the guest forms with the host would cap it. Values at a temperature count the guest's own harmonic vibrations and its equivalent places, but not the host's vibrations, expansion, melting or changes of phase, which can be worth a decade or two. A relaxation volume is the defect's swelling of the crystal at a fixed shape: the rise in the cell's pressure times its volume, over the bulk modulus for an even scaling of the perfect crystal. A free crystal's can differ much where the crystal is anisotropic or its atoms shift under pressure, and a small one even in sign. The strain energy is roughly what the even swelling would release, and hasn't been taken off.", "known_errors": "The main method was set against measurements of B, C, N or O in metals, few of which are the metals of chips: 4 heats of solution were off by 35% on average (0.32 eV, at worst 0.76, and 1 too high), and their changes between hosts by 29%, with the right sign in 3 of the 3 large ones; 3 heats of solution under −2 eV were off by 3% on average (0.18 eV, at worst 0.25, and 2 too high), and their changes between hosts by 15%, with the right sign in 2 of the 2 large ones; 3 solubilities were off by 1.6 decades on average (at worst 1.6, and 1 too high). That missed our marks for the heats of solution. Any other quantity here is unchecked. In tests, a still finer mesh moved solution and binding energies by up to 0.07 eV (6%) in eight cases, harder datasets at 600 eV by up to 0.04 eV (1%) in six, and a self-consistent density moved five solution energies by up to 0.03 eV (1%). Seventeen metals' vacancies were within 3% of a second program's. The fine mesh's own correction can be 0.6 eV (20 to 60%), so the other methods, which borrow it, aren't wholly independent. The cell's size wasn't tested. Relaxation volumes come from the coarse mesh, and were up to 12% off for five interstitials, and probably about 20% for copper's vacancy, though one doubtful test gave 50%.", "host": {"name": "Ni", "structure": "face-centred cubic", "space_group": "Fm-3m (225)", "RPBE lattice constants, Å": [3.554, 3.554, 3.554], "RPBE bulk modulus, under a uniform stretch with no relaxation, GPa": 175, "supercell": "108 sites, about 10 Å or more from their images", "moment, μB per atom": {"RPBE": 0.66, "r²SCAN": 0.73, "PBEsol": 0.61}}, "forms": {"as an interstitial": {"solution energy, eV": {"from diamond": {"static": {"RPBE": 0.62, "r²SCAN": 1.09, "PBEsol": 0.59}}, "from CH₄, leaving H₂": {"static": {"RPBE": 2.07, "r²SCAN": 2.44, "PBEsol": 1.88}, "with zero-point energies": {"RPBE": 1.54, "r²SCAN": 1.88, "PBEsol": 1.34}}}, "agreement": "RPBE, r²SCAN and PBEsol put the static solution energy from diamond from 0.59 to 1.09 eV, a spread of 81% of RPBE's value.", "log₁₀ of the solubility in this form": {"under CH₄ and H₂": {"100 °C": {"RPBE": -17.7, "r²SCAN": -22.4, "PBEsol": -15.1}, "400 °C": {"RPBE": -7.5, "r²SCAN": -10.1, "PBEsol": -6.1}, "800 °C": {"RPBE": -2.6, "r²SCAN": -4.2, "PBEsol": -1.7}}}, "RPBE's lowest form": {"form": "The guest lies 1.78 Å from the nearest site, which is one of Ni.", "guest's nearest atoms' distances, Å": {"Ni": [1.86, 1.86, 1.86, 1.86, 1.86, 1.86]}, "guest's Bader charge, e": -0.8, "guest's Bader volume, Å³": 7.2, "guest's moment, μB": -0.02, "change in the cell's moment, μB": -2.9, "quanta of the guest's vibrations, meV": [76, 76, 76], "relaxation volume, Å³": 7.4, "strain energy of the fixed cell, eV": 0.02, "atoms around the guest (x y z from it, Å)": "Ni 0.00 0.00 -1.86; Ni 0.00 0.00 1.86; Ni -1.86 0.00 0.00; Ni 1.86 0.00 0.00; Ni 0.00 -1.86 0.00; Ni 0.00 1.86 0.00; Ni -1.81 -1.81 -1.81; Ni -1.81 1.81 -1.81; Ni 1.81 -1.81 -1.81; Ni 1.81 1.81 -1.81; Ni -1.81 -1.81 1.81; Ni -1.81 1.81 1.81; Ni 1.81 -1.81 1.81; Ni 1.81 1.81 1.81"}}, "at a vacancy": {"lone vacancy's formation energy, eV": {"RPBE": 1.36, "r²SCAN": 1.52, "PBEsol": 1.6}, "solution energy, with the making of the vacancy, eV": {"from diamond": {"static": {"RPBE": 1.86, "r²SCAN": 2.44, "PBEsol": 2.06}}, "from CH₄, leaving H₂": {"static": {"RPBE": 3.3, "r²SCAN": 3.78, "PBEsol": 3.35}, "with zero-point energies": {"RPBE": 2.77, "r²SCAN": 3.23, "PBEsol": 2.82}}}, "binding energy, eV": {"static": {"RPBE": 0.12, "r²SCAN": 0.18, "PBEsol": 0.12}, "with zero-point energies": {"RPBE": 0.12, "r²SCAN": 0.18, "PBEsol": 0.12}}, "agreement": "RPBE, r²SCAN and PBEsol put the static binding energy from 0.12 to 0.18 eV, a spread of 50% of RPBE's value.", "log₁₀ of the vacancies per host atom that would trap half of the guests": {"100 °C": {"RPBE": -2.6, "r²SCAN": -3.3, "PBEsol": -2.6}, "400 °C": {"RPBE": -1.8, "r²SCAN": -2.2, "PBEsol": -1.8}, "800 °C": {"RPBE": -1.5, "r²SCAN": -1.7, "PBEsol": -1.5}}, "log₁₀ of the solubility in this form, with vacancies in equilibrium": {"under CH₄ and H₂": {"100 °C": {"RPBE": -33.5, "r²SCAN": -39.7, "PBEsol": -34.1}, "400 °C": {"RPBE": -15.9, "r²SCAN": -19.3, "PBEsol": -16.2}, "800 °C": {"RPBE": -7.5, "r²SCAN": -9.6, "PBEsol": -7.7}}}, "in RPBE": {"form": "The guest lies 1.75 Å from the nearest site, which is one of Ni. Site with no atom of its own within 0.7 Å: Ni (3.0 Å from the guest).", "guest's nearest atoms' distances, Å": {"Ni": [1.85, 1.85, 1.85, 1.87, 1.87, 1.87]}, "guest's Bader charge, e": -0.82, "guest's Bader volume, Å³": 7.4, "guest's moment, μB": -0.02, "change in the cell's moment, μB": -3.2, "quanta of the guest's vibrations, meV": [76, 76, 76], "relaxation volume, Å³": 3.5, "strain energy of the fixed cell, eV": 0.01, "atoms around the guest (x y z from it, Å)": "Ni 0.01 0.01 -1.85; Ni -1.85 0.01 0.01; Ni 0.01 -1.85 0.01; Ni 0.02 0.02 1.87; Ni 1.87 0.02 0.02; Ni 0.02 1.87 0.02; Ni -1.78 1.82 -1.78; Ni 1.82 -1.78 -1.78; Ni -1.78 -1.78 1.82; Ni 1.83 1.83 -1.78; Ni -1.78 1.83 1.83; Ni 1.83 -1.78 1.83; Ni 1.83 1.83 1.83"}}}, "run_times": ["a perfect crystal, relaxed in r²SCAN in VASP, 3 runs (1 to 2 atoms): 64 to 125 s each on 32 vCPUs (AMD EPYC).", "a perfect crystal, relaxed in PBEsol in VASP, 3 runs (1 to 2 atoms): 43 to 77 s each on 32 vCPUs (AMD EPYC, Intel Xeon).", "a perfect crystal, relaxed in RPBE in VASP, 4 runs (1 to 2 atoms): 35 to 93 s each on 32 vCPUs (AMD EPYC, Intel Xeon).", "a reference gas, relaxed in r²SCAN in VASP, with its vibrations, 2 runs (2 to 5 atoms): 197 to 443 s each on 16 vCPUs (AMD EPYC).", "a reference gas, relaxed in PBEsol in VASP, with its vibrations, 2 runs (2 to 5 atoms): 195 to 223 s each on 16 vCPUs (AMD EPYC).", "a reference gas, relaxed in RPBE in VASP, with its vibrations, 2 runs (2 to 5 atoms): 90 to 269 s each on 16 vCPUs (AMD EPYC, Intel Xeon).", "single points in RPBE in VASP, with Bader charges by critic2, and RPBE's levels on the fine mesh, 6 runs (107 to 109 atoms): 2,336 to 5,274 s each on 32 vCPUs (AMD EPYC, Intel Xeon).", "a r²SCAN single point in VASP, on the coarse mesh, 6 runs (107 to 109 atoms): 3,823 to 6,547 s each on 16 vCPUs (AMD EPYC, Intel Xeon).", "a PBEsol single point in VASP, on the coarse mesh, 6 runs (107 to 109 atoms): 1,786 to 2,656 s each on 16 vCPUs (AMD EPYC, Intel Xeon).", "a search for forms and paths with the learned potential PET-OMat-S 1.0, which only proposes structures (109 atoms): 544 s on 8 vCPUs (AMD EPYC).", "a search for forms and paths with the learned potential PET-MAD-S 1.6, which only proposes structures (109 atoms): 784 s on 8 vCPUs (AMD EPYC).", "the choice of the next runs, with any further paths from the learned potential PET-OMat-S 1.0, 4 runs: 2 to 3 s each on 4 vCPUs (AMD EPYC, Intel Xeon).", "a RPBE single point in VASP, to screen a proposed structure, 7 runs (108 to 109 atoms): 997 to 1,564 s each on 16 vCPUs (AMD EPYC, Intel Xeon).", "a RPBE relaxation in VASP, with the guest's force constants, 3 runs (108 to 109 atoms): 2,352 to 2,838 s each on 32 vCPUs (AMD EPYC).", "a RPBE search for a saddle in VASP, with the guest's force constants and a descent to its ends, 2 runs (109 atoms): 3,383 to 3,399 s each on 32 vCPUs (AMD EPYC, Intel Xeon).", "a RPBE search for a saddle in VASP, from an elastic band, with the guest's force constants and a descent to its ends (109 atoms): 23,371 s on 32 vCPUs (Intel Xeon).", "a search for single sites' forms with the learned potential PET-MAD-S 1.6, which only proposes structures (107 atoms): 148 s on 4 vCPUs (AMD EPYC).", "a search for single sites' forms with the learned potential PET-OMat-S 1.0, which only proposes structures (107 atoms): 85 s on 4 vCPUs (AMD EPYC).", "a RPBE relaxation in VASP (107 atoms): 1,691 s on 32 vCPUs (AMD EPYC).", "a search for the guest's forms at a vacancy with the learned potential PET-OMat-S 1.0, which only proposes structures (108 atoms): 204 s on 8 vCPUs (AMD EPYC).", "a search for the guest's forms at a vacancy with the learned potential PET-MAD-S 1.6, which only proposes structures (108 atoms): 407 s on 8 vCPUs (AMD EPYC)."]}